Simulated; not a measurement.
{"series": "The ideal strength of LiNbO3-type crystals in uniaxial strain normal to (0 0 0 1)", "what_changes": "the crystal", "about": "These values are gathered from the members' own records, and the series may have further members that aren't given here. A pair of members is compared in the methods that have both. The methods disagree on it if two put it in opposite orders, each by more than any stated margin, and it's otherwise too close to tell if one is within that margin. Signs are counted likewise. A percentage is null where the mean size is within the margin. Agreement between methods doesn't show that they're right.", "quantities": [{"quantity": "the peak stress, in GPa", "methods_and_checks": ["The ideal strength is the first peak of the true stress against the engineering strain, along a path that keeps the cell's periodicity and the symmetry that the load leaves. It is an upper bound for a crystal with no defects, and real ones usually fail far below it. Each functional followed its own path in VASP 6.6.1 (a patched build), but any value of HSE06's is an estimate from a single point. Values of this sort haven't been checked against measurements."], "members": [{"member": "LiNbO3-type LiNbO3", "note": "In r²SCAN the path becomes unstable at about 9.8% strain and 18.4 GPa, which is 75% of its highest stress, by a long elastic wave that runs along about (1, 0, 0) in x, y and z and moves the atoms along (0, 0.3, -1). Beyond that the crystal would leave this path. It may fail there, or turn into a less symmetric form that carries more, which wasn't followed.", "r2SCAN": 24.5, "PBEsol": 24.4, "RPBE": 16.7, "HSE06": 23.4}, {"member": "LiNbO3-type LiTaO3", "note": "In r²SCAN the path becomes unstable at about 11.1% strain and 24.4 GPa, which is 79% of its highest stress, by a long elastic wave that runs along about (1, 0, 0) in x, y and z and moves the atoms along (0, 0.2, -1). Beyond that the crystal would leave this path. It may fail there, or turn into a less symmetric form that carries more, which wasn't followed.", "r2SCAN": 30.9, "PBEsol": 30.6, "RPBE": 22.9, "HSE06": 29.6}], "agreement": {"margin": 0.2, "all methods": {"on_each_member's_sign": {"agree": 2, "disagree": 0}, "on_each_pair's_order": {"agree": 1, "disagree": 0}}, "PBEsol against r2SCAN": {"on_each_member's_sign": {"agree": 2, "disagree": 0}, "on_each_pair's_order": {"agree": 1, "disagree": 0}, "mean_difference": -0.2, "mean_absolute_difference_as_percent_of_the_mean_size": 0.7, "mean_absolute_difference_in_changes_between_members_as_percent_of_their_mean_size": 3.1}, "RPBE against r2SCAN": {"on_each_member's_sign": {"agree": 2, "disagree": 0}, "on_each_pair's_order": {"agree": 1, "disagree": 0}, "mean_difference": -7.9, "mean_absolute_difference_as_percent_of_the_mean_size": 28.5, "mean_absolute_difference_in_changes_between_members_as_percent_of_their_mean_size": 3.1}, "HSE06 against r2SCAN": {"on_each_member's_sign": {"agree": 2, "disagree": 0}, "on_each_pair's_order": {"agree": 1, "disagree": 0}, "mean_difference": -1.2, "mean_absolute_difference_as_percent_of_the_mean_size": 4.3, "mean_absolute_difference_in_changes_between_members_as_percent_of_their_mean_size": 3.1}}}, {"quantity": "the strain at the peak, in per cent", "methods_and_checks": ["The ideal strength is the first peak of the true stress against the engineering strain, along a path that keeps the cell's periodicity and the symmetry that the load leaves. It is an upper bound for a crystal with no defects, and real ones usually fail far below it. Each functional followed its own path in VASP 6.6.1 (a patched build), but any value of HSE06's is an estimate from a single point. Values of this sort haven't been checked against measurements."], "members": [{"member": "LiNbO3-type LiNbO3", "note": "In r²SCAN the path becomes unstable at about 9.8% strain and 18.4 GPa, which is 75% of its highest stress, by a long elastic wave that runs along about (1, 0, 0) in x, y and z and moves the atoms along (0, 0.3, -1). Beyond that the crystal would leave this path. It may fail there, or turn into a less symmetric form that carries more, which wasn't followed.", "r2SCAN": 16.5, "PBEsol": 16.5, "RPBE": 13.5}, {"member": "LiNbO3-type LiTaO3", "note": "In r²SCAN the path becomes unstable at about 11.1% strain and 24.4 GPa, which is 79% of its highest stress, by a long elastic wave that runs along about (1, 0, 0) in x, y and z and moves the atoms along (0, 0.2, -1). Beyond that the crystal would leave this path. It may fail there, or turn into a less symmetric form that carries more, which wasn't followed.", "r2SCAN": 18.0, "PBEsol": 21.0, "RPBE": 21.0}], "agreement": {"margin": 2.0, "all methods": {"on_each_member's_sign": {"agree": 2, "disagree": 0}, "on_each_pair's_order": {"agree": 0, "disagree": 0, "too_close_to_tell": 1}}, "PBEsol against r2SCAN": {"on_each_member's_sign": {"agree": 2, "disagree": 0}, "on_each_pair's_order": {"agree": 0, "disagree": 0, "too_close_to_tell": 1}, "mean_difference": 1.5, "mean_absolute_difference_as_percent_of_the_mean_size": 8.7, "mean_absolute_difference_in_changes_between_members_as_percent_of_their_mean_size": null}, "RPBE against r2SCAN": {"on_each_member's_sign": {"agree": 2, "disagree": 0}, "on_each_pair's_order": {"agree": 0, "disagree": 0, "too_close_to_tell": 1}, "mean_difference": 0.0, "mean_absolute_difference_as_percent_of_the_mean_size": 17.4, "mean_absolute_difference_in_changes_between_members_as_percent_of_their_mean_size": null}}}]}